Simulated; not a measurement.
{"property": "ideal tensile strength", "host": "Co", "host_structure": "fcc", "load": "tension along [1 0 0]", "series": ["Ideal strengths of fcc Co", "The ideal strength of fcc crystals in tension along [1 0 0]"], "definition": "The crystal is stretched along [1 0 0], which is z, with its atoms and the other five stresses relaxed. The x axis is along [0 1 0]. The ideal strength is the first peak of the true stress against the engineering strain, along a path that keeps the cell's periodicity and the symmetry that the load leaves. It is an upper bound for a crystal with no defects, and real ones usually fail far below it.", "method": "PBEsol, r²SCAN and RPBE each relaxed the crystal and followed its own path, in VASP 6.6.1 (a patched build), in a cell of 1 atom with 27,000 k-points and Methfessel–Paxton smearing of 0.16 eV. All values are from plane waves to 600 eV and the PAW dataset Co_sv_GW. Stresses were corrected for the basis's Pulay stress. An optimiser of ours relaxed whatever the load's symmetry leaves free, until what was left should change the stress by about 1% or 0.02 GPa, though a point, even the peak, can be some 6% high where the crystal is about to give way. The highest point was then nudged, within that symmetry, and relaxed again more tightly. A fall of under 2% or 0.12 GPa isn't counted as a peak. The peak is the highest calculated point, so its strain can be off by half a step, and its stress can be about 2% low. The runs had collinear spin, from a ferromagnetic start. PBEsol's path was tested near its highest stress, and further back if it was unstable there. The test took the phonons by finite displacements (Phonopy), at the 32 wavevectors of a supercell of 32 atoms with 250 k-points, and long waves in every direction from the elastic constants under that stress. It misses instabilities at other wavevectors, and any that has healed by that strain. Wavevectors are in the conventional cell's reciprocal vectors. There is no spin–orbit coupling, zero-point motion or temperature.", "known_errors": "On the cases calculated so far, the main method missed its check against published measurements, most of them taken from abstracts or at second hand: the limit in tension should be at least the strength of the best whiskers, nanowires and sheets, and was 2.4 times that at the median of 31 axes. But it was over 10% below in 5, mostly fcc metals along [1 1 0], whose measurements are themselves doubtful. Over all, the order was right in 84% of the pairs whose measurements differ by over 30%. In a sample of cases, a finer k-mesh with less smearing moved most peaks by under 1%, but several metals' by up to 7%. Where a curve pauses, the mesh can also decide whether that pause counts as the first peak, and so change the value severalfold. Single points in a second code, our DFT code, on the same structures gave most peak stresses within 2%, and all over 1 GPa within 6%. A metal's first slope is less certain than its peak. r²SCAN overstates ferromagnetic metals' moments, so PBEsol is the main method here.", "peak_stress_GPa": {"PBEsol": 41.0, "r2SCAN": 38.4, "RPBE": 32.6}, "agreement": "The methods span 8.4 GPa, or 22% of their mean size.", "strain_at_the_peak_percent": {"PBEsol": 37.5, "r2SCAN": 42.5, "RPBE": 40.0}, "how_the_path_ends": {"PBEsol, r2SCAN and RPBE": "The stress passes through a smooth peak."}, "earlier_instability": "In PBEsol the path becomes unstable at about 13.1% strain and 25.5 GPa, which is 62% of its highest stress, by a soft phonon at q = (0.5, 0.5, -0.5). Beyond that the crystal would leave this path. It may fail there, or turn into a less symmetric form that carries more, which wasn't followed.", "peak_stress_over_modulus_under_this_load_PBEsol": 0.204, "unstrained_crystal": {"space_group": "Fm-3m (225)", "conventional_cell_to_which_the_indices_refer": {"PBEsol": {"a_ang": 3.468}, "r2SCAN": {"a_ang": 3.511}, "RPBE": {"a_ang": 3.555}}, "modulus_under_this_load_from_the_elastic_constants_PBEsol_GPa": 201, "the_same_from_a_parabola_through_the_path's_first_three_points_PBEsol_GPa": 202, "structure_PBEsol": {"cell_ang": [[1.734, 1.734, 0.0], [0.0, 1.734, 1.734], [1.734, 0.0, 1.734]], "atoms_ang": ["Co 0.000 0.000 0.000"]}}, "path_PBEsol": {"columns": ["strain_percent", "stress_GPa", "energy_meV_per_atom", "volume_change_percent", "strain_along_x_percent", "strain_along_y_percent", "the_Co–Co_bond_that_stretches_most_ang", "moment_muB_per_cell"], "rows": ["0.0 | 0.01 | 0.0 | 0.0 | 0.0 | 0.0 | 2.452 | 1.61", "1.0 | 2.04 | 0.7 | 0.3 | -0.4 | -0.4 | 2.46 | 1.61", "2.5 | 5.12 | 4.2 | 0.8 | -0.9 | -0.9 | 2.473 | 1.62", "5.0 | 9.89 | 16.2 | 1.6 | -1.6 | -1.6 | 2.495 | 1.62", "7.5 | 14.5 | 35.3 | 2.6 | -2.3 | -2.3 | 2.519 | 1.64", "10.0 | 19.4 | 61.4 | 3.7 | -2.9 | -2.9 | 2.544 | 1.66", "12.5 | 24.5 | 95.0 | 5.0 | -3.4 | -3.4 | 2.572 | 1.67", "15.0 | 28.9 | 135.4 | 6.4 | -3.8 | -3.8 | 2.6 | 1.68", "17.5 | 32.4 | 181.5 | 7.9 | -4.2 | -4.2 | 2.629 | 1.7", "20.0 | 35.2 | 231.9 | 9.5 | -4.5 | -4.5 | 2.66 | 1.73", "22.5 | 37.7 | 285.8 | 10.9 | -4.8 | -4.8 | 2.69 | 1.74", "25.0 | 39.2 | 342.4 | 12.3 | -5.2 | -5.2 | 2.72 | 1.75", "27.5 | 39.7 | 400.0 | 13.8 | -5.5 | -5.5 | 2.752 | 1.78", "30.0 | 40.1 | 457.9 | 15.5 | -5.8 | -5.8 | 2.784 | 1.8", "32.5 | 40.6 | 516.1 | 16.8 | -6.1 | -6.1 | 2.816 | 1.81", "35.0 | 41.0 | 574.7 | 18.3 | -6.4 | -6.4 | 2.849 | 1.81", "37.5 | 41.0 | 633.3 | 20.0 | -6.6 | -6.6 | 2.883 | 1.83", "40.0 | 40.9 | 691.6 | 21.8 | -6.7 | -6.7 | 2.917 | 1.84", "42.5 | 40.8 | 749.4 | 23.4 | -6.9 | -6.9 | 2.951 | 1.85", "45.0 | 40.6 | 806.8 | 25.1 | -7.1 | -7.1 | 2.986 | 1.85", "47.5 | 40.1 | 863.5 | 26.9 | -7.3 | -7.3 | 3.021 | 1.85"]}, "tests_of_stability_PBEsol": {"columns": ["strain_percent", "lowest_phonon", "stiffness_of_the_softest_long_wave_GPa"], "rows": ["10.0 | 1.93 THz at q = (0.5, 0.5, -0.5) | 13.2", "12.5 | 0.85 THz at q = (0.5, 0.5, -0.5) | 4.0", "15.0 | 1.58i THz at q = (0.5, 0.5, -0.5) | -8.3", "17.5 | 2.38i THz at q = (0.5, 0.5, -0.5) | -19.4", "27.5 | 4.08i THz at q = (0.5, 0.5, -0.5) | -50.4"]}, "path_r2SCAN_strain_percent_and_stress_GPa": "0.0 0.0; 1.0 1.63; 2.5 4.3; 5.0 8.94; 7.5 13.4; 10.0 18.0; 12.5 21.9; 15.0 24.6; 17.5 27.0; 20.0 28.8; 21.2 29.3; 21.9 29.6; 22.5 30.0; 23.1 30.5; 23.8 30.9; 25.0 31.9; 27.5 33.9; 30.0 35.3; 32.5 36.2; 35.0 37.1; 37.5 37.8; 40.0 38.2; 42.5 38.4; 45.0 38.3; 47.5 37.7; 50.0 37.0", "path_RPBE_strain_percent_and_stress_GPa": "0.0 0.0; 1.0 1.64; 2.5 4.1; 5.0 8.07; 7.5 11.7; 10.0 15.5; 12.5 19.1; 15.0 22.7; 17.5 25.7; 20.0 27.9; 22.5 29.2; 25.0 30.6; 27.5 31.6; 30.0 32.0; 32.5 32.1; 35.0 32.3; 37.5 32.6; 40.0 32.6; 42.5 32.5; 45.0 32.1; 47.5 31.7", "at_the_highest_stress_PBEsol": {"space_group": "I4/mmm (139)", "stresses_xx_yy_zz_yz_xz_xy_GPa_tension_positive": [0.07, 0.07, 41.0, 0.0, 0.0, 0.0], "bonds_in_the_cell_with_their_lengths_unstrained_and_here_ang": ["4 Co–Co: 2.45 to 2.88", "2 Co–Co: 2.45 to 2.29"], "structure": {"cell_ang": [[1.62, 1.62, 0.0], [0.0, 1.62, 2.384], [1.62, 0.0, 2.384]], "atoms_ang": ["Co 0.000 0.000 0.000"]}}, "run_times": ["PBEsol relaxation of the crystal, in VASP (1 atoms): 132 s on 16 vCPUs (AMD EPYC).", "PBEsol relaxations along the path, in VASP, 2 runs (1 atoms): 228 to 1,220 s each on 16 vCPUs (AMD EPYC, Intel Xeon).", "PBEsol phonons and stiffness of the unstrained crystal, in VASP (32 atoms): 4,375 s on 32 vCPUs (AMD EPYC).", "PBEsol phonons and stiffness of the strained crystal, in VASP, 5 runs (32 atoms): 5,306 to 6,281 s each on 32 vCPUs (AMD EPYC, Intel Xeon).", "r²SCAN relaxation of the crystal, in VASP (1 atoms): 196 s on 16 vCPUs (AMD EPYC).", "r²SCAN relaxations along the path, in VASP, 4 runs (1 atoms): 781 to 2,798 s each on 16 vCPUs (AMD EPYC, Intel Xeon).", "RPBE relaxation of the crystal, in VASP (1 atoms): 104 s on 16 vCPUs (AMD EPYC).", "RPBE relaxations along the path, in VASP (1 atoms): 1,089 s on 16 vCPUs (Intel Xeon)."]}